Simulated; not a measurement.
{"reaction": "MoH2Cp2 + AlI3 → MoHCp2I + AlHI2", "what": "Exchange of ligands in the gas: H on Mo changes places with I on the Al of AlI3.", "abbreviations": {"Cp": "cyclopentadienyl, C5H5"}, "about": "One reaction of two uncharged molecules in the gas. The first is a precursor for atomic layer or chemical vapour deposition, a fragment of one or the product of its earlier exchanges, and the other a co-reactant, etchant, by-product or radical that it may meet. Such reactions run where doses overlap, and are only analogues of those on a surface. The reaction was listed by rule, so the same pair may react faster in another way, and its molecules may never have been made. Each is taken as a monomer, though some, such as BH3 and many of Al's, dimerise. Formulas show which atoms are joined, and no multiple bonds.", "method": {"program": "PySCF 2.15.1, in Gaussian basis sets with density fitting. Elements beyond Kr have scalar-relativistic core potentials, and lighter ones no relativity.", "search": "The learned potential OrbMol-v2 searched each molecule's shapes, conformers and spins. It sought the path from random guesses with the bonds half made, and by drawing the free molecules together, and followed each saddle down on both sides. Isomers of one complex are taken to interconvert freely.", "structures": "The lowest few forms of each molecule and the lowest path's saddles were relaxed in ωB97X-D3(BJ), in def2-TZVP with def2-SVP on C and H. So were that path's intermediates, and the reactants' complex and the deepest one where the potential binds them by over 34 kJ/mol, in one whole spin. That functional also gave the harmonic vibrations (by finite differences), the dipoles, the Mayer bond orders and the Hirshfeld charges, whose free atoms are spherical, spin-restricted Hartree–Fock ones.", "energies": "Single points on those structures in def2-TZVPD, with no counterpoise correction. ωB97M-V is the main method, and each molecule has the spin that is lowest in it. Open shells are unrestricted, and so is a singlet saddle, pair's complex or molecule with a partly filled d shell, where ωB97X-D3(BJ) finds that lower. Those states were tested for stability only in that functional, from which the others start. The d⁰ molecules of Cr, Ru and Os were tested too, unless a doubt says otherwise, but are taken as open shells only where all four functionals prefer that by 8 kJ/mol or more, since exact exchange favours it. Other singlet molecules are restricted and untested. r²SCAN has no exact exchange, and usually puts barriers too low. Spin–orbit coupling is left out, but for the levels of free O, OH and halogen atoms, which are from separate first-order PBE0 runs in our DFT code.", "thermal_terms": "Ideal gases at 1 bar, of rigid rotors with unscaled harmonic vibrations, each in one conformer. The entropy of modes under about 100 cm⁻¹ is damped by Grimme's formula. All the methods share these terms.", "rates": "Transition-state theory from the free reactants over each saddle, with Eckart's tunnelling. That is in series with their meeting, as hard spheres 5 Å across, and with the products' parting, by detailed balance with such a meeting (or for a single product, with its falling apart at kT/h). They're forward rates, in the limit of high pressure, with any complex in a steady state. An error of 10 kJ/mol changes one eightfold at 300 °C. The shared entropies' error can be tenfold too, and isn't in the spread."}, "known_errors": ["Against measurements on small molecules, ωB97M-V missed three of our five marks. Its reaction enthalpies are off by 7 kJ/mol on average (8%) in 27 cases with no transition metal, which passed, and by 20 (24%) in 14 with one, which missed. Its 16 rates of abstraction are off threefold on average, which passed. Its 12 other rates are off twentyfold, and their changes between like cases by 106%, which missed. The worst are its only two of transition metals: Ti(NMe2)4 with NH3 is ten million times too slow, for no known reason, and Fe(CO)4 with H2, which changes spin, 20,000 times too fast. Its 20 activation energies are off by 7 kJ/mol (42%), which missed. In that order CCSD(T), which lacks that Ti case, is off by 6%, 16%, elevenfold, eightfold and 21%. Four more cases have no calculated rate. Nearly all the rates are of silanes and germanes, and none is of Mo, W, Ru, Rh or Ir, nor of an exchange between centres, a silylation, an addition to an oxo or a transfer of O.", "In 47 random cases with a rate, most of them small, a separate search from other random starts gave one over ten times higher in 1 (2%), by 300,000 times, and over ten times lower in 2.", "DFT refines only the potential's lowest saddle for a stage, unless that fails. "], "molecules": {"MoH2Cp2": {"spin": "singlet", "reacting_bonds": ["Mo–H 1.67 Å, order 0.84"], "charges_e": ["Mo +0.35"], "dipole_D": 1.38, "symmetry_number": 2}, "AlI3": {"spin": "singlet", "reacting_bonds": ["Al–I 2.43 Å, order 1.29"], "charges_e": ["Al +0.35"], "dipole_D": 0.01, "symmetry_number": 6}, "MoHCp2I": {"spin": "singlet", "reacting_bonds": ["Mo–I 2.78 Å, order 0.86"], "charges_e": ["Mo +0.39"], "dipole_D": 5.73, "symmetry_number": 1}, "AlHI2": {"spin": "singlet", "reacting_bonds": ["Al–H 1.57 Å, order 0.96"], "charges_e": ["Al +0.41"], "dipole_D": 0.61, "symmetry_number": 2}}, "reaction_enthalpy_at_298_K_kJ_mol": {"ωB97M-V": 50.2, "PW6B95-D3(BJ)": 47.0, "PBE0-D3(BJ)": 52.1, "r²SCAN-D4": 57.4, "range": "10.4 kJ/mol, 20% of their mean size", "signs": "agree"}, "of_which_zero_point_kJ_mol": -0.5, "reaction_entropy_at_298_K_J_mol_K": 10.9, "ωB97M-V_reaction_free_energy_at_1_bar_kJ_mol": {"100 °C": 46.1, "200 °C": 44.9, "300 °C": 43.6, "400 °C": 42.3}, "paths": [{"whole_spin": "singlet", "tries": 208, "path": "The lowest found. A lower one may exist.", "stages": [{"saddle_between": "the reactants' complex and the products' complex, by descents on the potential, whose saddle is like this one", "imaginary_mode_cm-1": "307i", "enthalpy_over_the_free_reactants_at_298_K_kJ_mol": {"ωB97M-V": 17.4, "PW6B95-D3(BJ)": 3.1, "PBE0-D3(BJ)": 9.8, "r²SCAN-D4": 20.8, "range": "17.7 kJ/mol, 139% of their mean size", "signs": "agree"}, "of_which_zero_point_kJ_mol": 1.5, "entropy_at_298_K_J_mol_K": -186.1, "parting": ["Mo–H 2.44 Å, order 0.17", "Al–I 2.54 Å, order 0.87"], "forming": ["Mo–I 3.37 Å, order 0.34", "Al–H 1.59 Å, order 0.77"], "other_bonds_between_the_two": ["Mo–Al 3.55 Å, order 0.13"], "charge_on_the_first_reactants_atoms_e": 0.42, "structure_Å": "Mo 0.00 0.00 0.00; C 1.79 -1.35 -0.60; H 1.66 -2.15 -1.34; C 1.54 -1.49 0.79; H 1.28 -2.42 1.30; C 1.73 -0.20 1.37; H 1.69 0.02 2.44; C 2.07 0.73 0.33; H 2.33 1.78 0.46; C 2.12 -0.01 -0.89; H 2.36 0.39 -1.88; C -2.31 0.23 0.15; H -2.97 -0.36 -0.49; C -1.80 -0.20 1.40; H -2.06 -1.12 1.92; C -0.90 0.82 1.85; H -0.39 0.84 2.82; C -0.85 1.86 0.87; H -0.31 2.80 0.93; C -1.75 1.48 -0.19; H -1.96 2.05 -1.09; H 0.13 0.97 -1.32; H -0.91 -2.26 -0.18; Al -1.40 -2.87 -1.56; I -3.85 -3.29 -1.49; I -0.92 -0.91 -3.11; I 0.05 -4.79 -2.20"}], "lowest_complexes_found": [{"what": "the reactants' complex", "enthalpy_over_the_free_reactants_at_298_K_kJ_mol": {"ωB97M-V": -135.7, "PW6B95-D3(BJ)": -145.7, "PBE0-D3(BJ)": -143.8, "r²SCAN-D4": -121.7, "range": "24.0 kJ/mol, 18% of their mean size", "signs": "agree"}, "entropy_at_298_K_J_mol_K": -185.5, "parting": ["Mo–H 1.66 Å, order 0.67", "Al–I 2.53 Å, order 1.05"], "forming": ["Mo–I 4.35 Å, order 0.04", "Al–H 1.95 Å, order 0.18"], "other_bonds_between_the_two": ["Mo–Al 2.75 Å, order 0.53", "H–Al 2.00 Å, order 0.24"], "charge_on_the_first_reactants_atoms_e": 0.49}]}], "rates": {"°C": [100, 200, 300, 400], "log10_rate_constant_cm3_per_molecule_and_s": {"ωB97M-V": [-18.8, -18.2, -17.9, -17.6], "PW6B95-D3(BJ)": [-16.8, -16.6, -16.6, -16.5], "PBE0-D3(BJ)": [-17.7, -17.4, -17.2, -17.0], "r²SCAN-D4": [-19.2, -18.6, -18.2, -17.9], "range": [2.4, 2.0, 1.6, 1.4]}, "ωB97M-V_log10_chance_per_collision": [-9.0, -8.5, -8.2, -8.0], "ωB97M-V_limited_at_300_°C_by": "a saddle", "ωB97M-V_tunnelling_factor_at_the_highest_saddle": [1.0, 1.0, 1.0, 1.0]}, "doubts": ["Some of these results are doubtful; see the notes after them."], "notes_on_the_results": {"doubts": ["At 100 °C and 1 bar a complex's free energy in ωB97M-V is 65 kJ/mol under both the free reactants' and the products'. So once collisions have cooled it the pair can be held there, and the products may come far more slowly than this rate, which counts only free reactants."]}, "run_times": ["search over shapes, conformers and spins, with the learned potential OrbMol-v2, 4 runs (4 to 23 atoms): 13 to 231 s each on 4 vCPUs (AMD EPYC, Intel Xeon).", "ωB97X-D3(BJ) relaxations and vibrations, and single points in four functionals, in PySCF, 3 runs (4 to 23 atoms): 127 to 6,690 s each on 8 vCPUs (AMD EPYC).", "ωB97X-D3(BJ) relaxations and vibrations, and single points in four functionals, in PySCF (4 atoms): 134 s on 4 vCPUs (AMD EPYC).", "search for a reaction's path, with the learned potential OrbMol-v2, 2 runs (27 atoms): 1,121 to 1,946 s each on 16 vCPUs (AMD EPYC, Intel Xeon).", "ωB97X-D3(BJ) saddle search and vibrations, and single points in four functionals, in PySCF (27 atoms): 5,728 s on 16 vCPUs (AMD EPYC).", "ωB97X-D3(BJ) relaxation of a complex, its vibrations, and single points in four functionals, in PySCF (27 atoms): 6,335 s on 16 vCPUs (AMD EPYC)."]}